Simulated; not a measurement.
{"series": "The (0001) films of TaN (WC type) with both faces ending in Ta, with Cl on the upper face", "what_changes": "the thickness", "about": "These values are gathered from the members' own records, and the series may have further members that aren't given here. A pair of members is compared in the methods that have both. The methods disagree on it if two put it in opposite orders, each by more than any stated margin, and it's otherwise too close to tell if one is within that margin. Signs are counted likewise. A percentage is null where the mean size is within the margin. Agreement between methods doesn't show that they're right.", "quantities": [{"quantity": "the ballistic conductance per area along [11-20], in 1/(fΩ m²)", "methods_and_checks": ["Plane-wave DFT in VASP, for perfect, free-standing cuts through the crystal, relaxed in r²SCAN, and scaled to each other method's lattice. The cover has one atom in every 2 repeats of the bare film, or 6.7 per nm². It's perfectly ordered, so it changes the bands but scatters nothing. Its atoms lie 2.9 Å apart, in rows that are 5.1 Å apart and run at 60° to [11-20] and 30° to [1-100]. PBEsol+SOC has spin–orbit coupling. Sizes are nominal. The ballistic conductance counts the open channels at 300 K, and isn't a resistivity. It hasn't been checked against measurements."], "members": [{"member": "0.72 nm, of Ta6ClN4", "note": "It has moments in r²SCAN, unlike the bulk in these runs. r²SCAN tends to overestimate a metal's moments, so they may be too large or spurious. Only r²SCAN's values are of a state with spin, as the other methods' final runs have none, which is part of their spread. In r²SCAN its moments gain under 5 meV, and weren't checked on denser k-points, so the state with no spin may be as low. Cl atoms this close in their rows probably repel one another, so they bind more weakly than in a sparser cover, and their overlap may be much of the change in conductance. In r²SCAN two starts ended in different states of the spins. Of the bare film. The methods differ by over half on the largest moment, which is part of their spread.", "r²SCAN": 0.444, "PBEsol": 0.494, "RPBE": 0.488, "PBEsol+SOC": 0.467}, {"member": "1.30 nm, of Ta10ClN8", "note": "It has moments in r²SCAN, unlike the bulk in these runs. r²SCAN tends to overestimate a metal's moments, so they may be too large or spurious. Only r²SCAN's values are of a state with spin, as the other methods' final runs have none, which is part of their spread. In r²SCAN its moments gain under 5 meV, and weren't checked on denser k-points, so the state with no spin may be as low. Cl atoms this close in their rows probably repel one another, so they bind more weakly than in a sparser cover, and their overlap may be much of the change in conductance. In r²SCAN two starts ended in different states of the spins. Of the bare film. The methods differ by over half on the largest moment, which is part of their spread.", "r²SCAN": 0.251, "PBEsol": 0.286, "RPBE": 0.278, "PBEsol+SOC": 0.271}], "agreement": {"margin": 0.001, "all methods": {"on_each_member's_sign": {"agree": 2, "disagree": 0}, "on_each_pair's_order": {"agree": 1, "disagree": 0}}, "PBEsol against r²SCAN": {"on_each_member's_sign": {"agree": 2, "disagree": 0}, "on_each_pair's_order": {"agree": 1, "disagree": 0}, "mean_difference": 0.0425, "mean_absolute_difference_as_percent_of_the_mean_size": 12.2, "mean_absolute_difference_in_changes_between_members_as_percent_of_their_mean_size": 7.8}, "RPBE against r²SCAN": {"on_each_member's_sign": {"agree": 2, "disagree": 0}, "on_each_pair's_order": {"agree": 1, "disagree": 0}, "mean_difference": 0.0355, "mean_absolute_difference_as_percent_of_the_mean_size": 10.2, "mean_absolute_difference_in_changes_between_members_as_percent_of_their_mean_size": 8.8}, "PBEsol+SOC against r²SCAN": {"on_each_member's_sign": {"agree": 2, "disagree": 0}, "on_each_pair's_order": {"agree": 1, "disagree": 0}, "mean_difference": 0.0215, "mean_absolute_difference_as_percent_of_the_mean_size": 6.2, "mean_absolute_difference_in_changes_between_members_as_percent_of_their_mean_size": 1.6}}}, {"quantity": "the ballistic conductance per area along [1-100], in 1/(fΩ m²)", "methods_and_checks": ["Plane-wave DFT in VASP, for perfect, free-standing cuts through the crystal, relaxed in r²SCAN, and scaled to each other method's lattice. The cover has one atom in every 2 repeats of the bare film, or 6.7 per nm². It's perfectly ordered, so it changes the bands but scatters nothing. Its atoms lie 2.9 Å apart, in rows that are 5.1 Å apart and run at 60° to [11-20] and 30° to [1-100]. PBEsol+SOC has spin–orbit coupling. Sizes are nominal. The ballistic conductance counts the open channels at 300 K, and isn't a resistivity. It hasn't been checked against measurements."], "members": [{"member": "0.72 nm, of Ta6ClN4", "note": "It has moments in r²SCAN, unlike the bulk in these runs. r²SCAN tends to overestimate a metal's moments, so they may be too large or spurious. Only r²SCAN's values are of a state with spin, as the other methods' final runs have none, which is part of their spread. In r²SCAN its moments gain under 5 meV, and weren't checked on denser k-points, so the state with no spin may be as low. Cl atoms this close in their rows probably repel one another, so they bind more weakly than in a sparser cover, and their overlap may be much of the change in conductance. In r²SCAN two starts ended in different states of the spins. Of the bare film. The methods differ by over half on the largest moment, which is part of their spread.", "r²SCAN": 0.436, "PBEsol": 0.492, "RPBE": 0.487, "PBEsol+SOC": 0.461}, {"member": "1.30 nm, of Ta10ClN8", "note": "It has moments in r²SCAN, unlike the bulk in these runs. r²SCAN tends to overestimate a metal's moments, so they may be too large or spurious. Only r²SCAN's values are of a state with spin, as the other methods' final runs have none, which is part of their spread. In r²SCAN its moments gain under 5 meV, and weren't checked on denser k-points, so the state with no spin may be as low. Cl atoms this close in their rows probably repel one another, so they bind more weakly than in a sparser cover, and their overlap may be much of the change in conductance. In r²SCAN two starts ended in different states of the spins. Of the bare film. The methods differ by over half on the largest moment, which is part of their spread.", "r²SCAN": 0.247, "PBEsol": 0.286, "RPBE": 0.279, "PBEsol+SOC": 0.269}], "agreement": {"margin": 0.001, "all methods": {"on_each_member's_sign": {"agree": 2, "disagree": 0}, "on_each_pair's_order": {"agree": 1, "disagree": 0}}, "PBEsol against r²SCAN": {"on_each_member's_sign": {"agree": 2, "disagree": 0}, "on_each_pair's_order": {"agree": 1, "disagree": 0}, "mean_difference": 0.0475, "mean_absolute_difference_as_percent_of_the_mean_size": 13.9, "mean_absolute_difference_in_changes_between_members_as_percent_of_their_mean_size": 9.0}, "RPBE against r²SCAN": {"on_each_member's_sign": {"agree": 2, "disagree": 0}, "on_each_pair's_order": {"agree": 1, "disagree": 0}, "mean_difference": 0.0415, "mean_absolute_difference_as_percent_of_the_mean_size": 12.2, "mean_absolute_difference_in_changes_between_members_as_percent_of_their_mean_size": 10.1}, "PBEsol+SOC against r²SCAN": {"on_each_member's_sign": {"agree": 2, "disagree": 0}, "on_each_pair's_order": {"agree": 1, "disagree": 0}, "mean_difference": 0.0235, "mean_absolute_difference_as_percent_of_the_mean_size": 6.9, "mean_absolute_difference_in_changes_between_members_as_percent_of_their_mean_size": 1.6}}}, {"quantity": "the adsorption energy over half a molecule, in eV", "methods_and_checks": ["Plane-wave DFT in VASP, for perfect, free-standing cuts through the crystal, relaxed in r²SCAN, and scaled to each other method's lattice. The cover has one atom in every 2 repeats of the bare film, or 6.7 per nm². It's perfectly ordered, so it changes the bands but scatters nothing. Its atoms lie 2.9 Å apart, in rows that are 5.1 Å apart and run at 60° to [11-20] and 30° to [1-100]. PBEsol+SOC has spin–orbit coupling. Sizes are nominal. The ballistic conductance counts the open channels at 300 K, and isn't a resistivity. It hasn't been checked against measurements."], "members": [{"member": "0.72 nm, of Ta6ClN4", "note": "It has moments in r²SCAN, unlike the bulk in these runs. r²SCAN tends to overestimate a metal's moments, so they may be too large or spurious. Only r²SCAN's values are of a state with spin, as the other methods' final runs have none, which is part of their spread. In r²SCAN its moments gain under 5 meV, and weren't checked on denser k-points, so the state with no spin may be as low. Cl atoms this close in their rows probably repel one another, so they bind more weakly than in a sparser cover, and their overlap may be much of the change in conductance. In r²SCAN two starts ended in different states of the spins. Of the bare film. The methods differ by over half on the largest moment, which is part of their spread.", "r²SCAN": -3.5, "PBEsol": -3.4, "RPBE": -2.86}, {"member": "1.30 nm, of Ta10ClN8", "note": "It has moments in r²SCAN, unlike the bulk in these runs. r²SCAN tends to overestimate a metal's moments, so they may be too large or spurious. Only r²SCAN's values are of a state with spin, as the other methods' final runs have none, which is part of their spread. In r²SCAN its moments gain under 5 meV, and weren't checked on denser k-points, so the state with no spin may be as low. Cl atoms this close in their rows probably repel one another, so they bind more weakly than in a sparser cover, and their overlap may be much of the change in conductance. In r²SCAN two starts ended in different states of the spins. Of the bare film. The methods differ by over half on the largest moment, which is part of their spread.", "r²SCAN": -3.48, "PBEsol": -3.39, "RPBE": -2.85}], "agreement": {"margin": 0.03, "all methods": {"on_each_member's_sign": {"agree": 2, "disagree": 0}, "on_each_pair's_order": {"agree": 0, "disagree": 0, "too_close_to_tell": 1}}, "PBEsol against r²SCAN": {"on_each_member's_sign": {"agree": 2, "disagree": 0}, "on_each_pair's_order": {"agree": 0, "disagree": 0, "too_close_to_tell": 1}, "mean_difference": 0.095, "mean_absolute_difference_as_percent_of_the_mean_size": 2.7, "mean_absolute_difference_in_changes_between_members_as_percent_of_their_mean_size": null}, "RPBE against r²SCAN": {"on_each_member's_sign": {"agree": 2, "disagree": 0}, "on_each_pair's_order": {"agree": 0, "disagree": 0, "too_close_to_tell": 1}, "mean_difference": 0.635, "mean_absolute_difference_as_percent_of_the_mean_size": 18.2, "mean_absolute_difference_in_changes_between_members_as_percent_of_their_mean_size": null}}}]}